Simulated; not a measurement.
{"series": "Adsorption of light diatomic gases on bare AlN(10-10)", "what_changes": "the molecule", "about": "These values are gathered from the members' own records, and the series may have further members that aren't given here. A pair of members is compared in the methods that have both. The methods disagree on it if two put it in opposite orders, each by more than any stated margin, and it's otherwise too close to tell if one is within that margin. Signs are counted likewise. A percentage is null where the mean size is within the margin. Agreement between methods doesn't show that they're right.", "quantities": [{"quantity": "adsorption energy, in eV", "methods_and_checks": ["Plane-wave PAW DFT, with one adsorbate in a periodic slab's cell. A learned potential proposed the poses, r²SCAN+rVV10 relaxed the best, and the other functionals took its lowest structure, which they relaxed again on metals and left as it was elsewhere, so another form may be lower in them. Each value is for the lowest structure found in which the adsorbate stays whole, counted from the clean slab and the free adsorbate, and is negative for binding. A member that reacted in every start, or in effect in its lowest structure, is missing. Reactions weren't searched for and no barrier was calculated, so a member with no remark on a lower product may be only metastable too. Members can also differ in their cell, as each one's coverage shows, and unlike surfaces in their slab's thickness and in how fully they're ended."], "members": [{"member": "H2", "note": "1.1 per nm²; H partly bonded to the surface's Al at 2.06 Å; the search also met a lower product of a reaction, at -1.37 eV in r²SCAN+rVV10; its class is unchecked against measurements", "r²SCAN+rVV10": -0.28, "rev-vdW-DF2": -0.22, "RPBE-D3": -0.23, "HSE06-D3": -0.32, "ωB97M-V": -0.27}, {"member": "N2", "note": "1.1 per nm²; N bonded to the surface's Al at 2.13 Å; its class is unchecked against measurements", "r²SCAN+rVV10": -0.48, "rev-vdW-DF2": -0.41, "RPBE-D3": -0.37, "HSE06-D3": -0.46, "ωB97M-V": -0.4}, {"member": "CO", "note": "1.1 per nm²; C bonded to the surface's Al at 2.15 Å; its class is unchecked against measurements", "r²SCAN+rVV10": -0.91, "rev-vdW-DF2": -0.85, "RPBE-D3": -0.79, "HSE06-D3": -0.85, "ωB97M-V": -0.65}, {"member": "NO", "note": "1.1 per nm²; O bonded to the surface's Al at 1.79 Å; its class is unchecked against measurements", "r²SCAN+rVV10": -1.62, "rev-vdW-DF2": -1.46, "RPBE-D3": -1.21, "HSE06-D3": -1.55, "ωB97M-V": -1.36}], "agreement": {"margin": 0.05, "all methods": {"on_each_member's_sign": {"agree": 4, "disagree": 0}, "on_each_pair's_order": {"agree": 6, "disagree": 0}}, "rev-vdW-DF2 against r²SCAN+rVV10": {"on_each_member's_sign": {"agree": 4, "disagree": 0}, "on_each_pair's_order": {"agree": 6, "disagree": 0}, "mean_difference": 0.0875, "mean_absolute_difference_as_percent_of_the_mean_size": 10.6, "mean_absolute_difference_in_changes_between_members_as_percent_of_their_mean_size": 7.0}, "RPBE-D3 against r²SCAN+rVV10": {"on_each_member's_sign": {"agree": 4, "disagree": 0}, "on_each_pair's_order": {"agree": 6, "disagree": 0}, "mean_difference": 0.173, "mean_absolute_difference_as_percent_of_the_mean_size": 21.0, "mean_absolute_difference_in_changes_between_members_as_percent_of_their_mean_size": 24.5}, "HSE06-D3 against r²SCAN+rVV10": {"on_each_member's_sign": {"agree": 4, "disagree": 0}, "on_each_pair's_order": {"agree": 6, "disagree": 0}, "mean_difference": 0.0275, "mean_absolute_difference_as_percent_of_the_mean_size": 5.8, "mean_absolute_difference_in_changes_between_members_as_percent_of_their_mean_size": 8.3}, "ωB97M-V against r²SCAN+rVV10": {"on_each_member's_sign": {"agree": 4, "disagree": 0}, "on_each_pair's_order": {"agree": 6, "disagree": 0}, "mean_difference": 0.152, "mean_absolute_difference_as_percent_of_the_mean_size": 18.5, "mean_absolute_difference_in_changes_between_members_as_percent_of_their_mean_size": 20.9}}}]}